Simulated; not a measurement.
{"property": "nucleation of a metal on a surface: a small cluster, flat against heaped", "metal": "Mn", "atoms": 6, "substrate": "Ti(0001)", "series": ["Mn clusters on Ti(0001), by the number of atoms", "Clusters of 6 atoms on Ti(0001), by the metal", "Clusters of 6 Mn atoms, by the substrate"], "slab": "The slab was cut from the bulk crystal, and its lowest 32 atoms are held. Its cell has 64 atoms.", "method": "Plane-wave PAW DFT, with a dipole correction, a 3×3 k-mesh and 0.15 eV of Gaussian smearing, from which the energies are extrapolated to none. PBEsol (cutoff 420 eV) chose the structures. r²SCAN+rVV10 (510 eV) and RPBE (420 eV) relaxed those again wherever they give a value, with no wider search. Each of these has its own lattice constant, with r²SCAN+rVV10's c/a. In the DFT code each final energy had a search for lower electronic states with collinear spins, which doesn't try every magnetic order. There is no spin–orbit, zero-point or thermal term, and no vibrations were calculated. The free atom is in each method's lowest state, which needn't be the real atom's.", "search": "The learned potentials PET-MAD-S v1.6.0 and PET-OMat-S v1.0.0 (with D3) relaxed 240 random, grown and altered starts, and any that split or came within 4.3 Å of its periodic image was dropped. PBEsol at 420 eV on a 2×2 k-mesh shifted off Γ began to relax 21 of their low structures, and went on with 8, of which 3 had the full settings. A potential also chose some of the relaxations' steps, but every structure here ends on DFT's own forces (at most 0.06 eV/Å, or 0.08 in the other relaxed methods). In r²SCAN+rVV10 the lone adatom is a lower one, at another site or spin than the one that is printed, from a separate search for its diffusion in the same cell. The clusters had no such search, so that is left out of the agreement on the binding's sign.", "definitions": "A cluster is heaped if an atom sits on top of others, or stands over 1.2 Å above one and clearly further from the slab, so an upright one counts. Any other is called flat, and can be tilted, puckered or even three-dimensional. Either may be a saddle. One under which a bond of the slab has parted counts apart, as reacted. Reactions, alloying and defects weren't searched for. But for their difference, the energies are of the lower of flat and heaped, and a positive binding is a gain.", "known_errors": "This method missed our own marks against measurements. In r²SCAN+rVV10, dimers' binding on metals had a median error of 47% (0.09 eV; always guessing the measured median gives 34%), too strong in 6 of 14, with the right sign in 10 of 11 changes over 0.1 eV. Lone atoms' binding, nearly all on metals, had a median error of 26% (0.53 eV; always guessing the measured median gives 15%), too strong in 21 of 26, with the right sign in 48 of 62 changes over 0.1 eV. Whether the flat cluster of six is the lower gave the observed wetting in 50 of 59 pairs, and wrongly said 'wets' in 9 and 'does not wet' in 0, while guessing that metals alone are wetted gets 50. No nitride, silica or passivated face was among these. A search of twice the effort from another seed, on 25 random pairs of this sort, ended over 0.1 eV lower for 8 of 129 structures and as much higher for 1 (by at most 1.2 eV, or 11% of that one's binding against free atoms). It found 6 forms that the first hadn't, and missed 3. With a denser mesh (and a metal one layer thicker) or a wider sheet, the binding per atom of 12 clusters of four against free atoms moved by at most 0.09 eV (2%). Heaped less flat moved by at most 0.11 eV (10% of its mean size), but for one case whose new search missed the lowest heap, by 2.0 eV.", "doubts": ["Some of these results are doubtful; see the notes after them."], "energies_eV": {"heaped less flat, for the whole cluster (positive if flat is lower)": {"PBEsol": 0.65}, "binding per atom, against lone adatoms": {"PBEsol": 0.32, "r²SCAN+rVV10": 0.19, "RPBE": 0.19}, "binding of the last atom, against a lone adatom": {"PBEsol": 0.36, "r²SCAN+rVV10": 0.61, "RPBE": 0.35}, "binding per atom, against free atoms": {"PBEsol": 4.01, "r²SCAN+rVV10": 3.27, "RPBE": 2.98}, "binding against two clusters, of 4 and 2 atoms": {"PBEsol": 0.69, "r²SCAN+rVV10": 0.51, "RPBE": 0.31}, "binding against two clusters, of 3 and 3 atoms": {"PBEsol": 0.32, "r²SCAN+rVV10": 0.38, "RPBE": 0.14}}, "agreement_on_the_sign": {"binding per atom, against lone adatoms": "all 2 methods agree"}, "changes_of_form": ["In r²SCAN+rVV10 the heaped cluster became flat.", "In RPBE the heaped cluster became flat.", "The methods' values for the flat cluster are of unlike magnetic states, whose atoms' moments sum to 15.7 μB in PBEsol, 24.3 μB in r²SCAN+rVV10 and 21.1 μB in RPBE.", "The methods' values for the heaped cluster are of unlike magnetic states, whose atoms' moments sum to 15.2 μB in PBEsol, 24.1 μB in r²SCAN+rVV10 and 21.9 μB in RPBE."], "structures_in_PBEsol": {"surface_cell_ang": [[11.6, 0.0], [5.8, 10.05]], "flat": {"shape": "planar", "raised_atoms": 0, "distances_between_neighbours_ang": [2.5, 2.5, 2.5, 2.64, 2.64, 2.64, 2.82, 2.82, 2.83], "each_atom's_nearest_in_the_slab_ang": ["Ti 2.43, Ti 2.64, Ti 2.79", "Ti 2.27, Ti 2.31, Ti 2.60", "Ti 2.42, Ti 2.65, Ti 2.79", "Ti 2.27, Ti 2.31, Ti 2.60", "Ti 2.27, Ti 2.31, Ti 2.59", "Ti 2.42, Ti 2.65"], "heights_over_the_clean_slab's_highest_atom_but_H_ang": [1.94, 1.63, 1.94, 1.63, 1.63, 1.95], "largest_move_of_a_slab_atom_but_H_ang": 0.29, "atoms'_Hirshfeld_moments_muB": [3.2, 2.0, 3.2, 2.0, 2.0, 3.2], "moment_of_the_cell_muB": 22.3, "work_function_eV": 4.09, "binding_within_the_cluster_lifted_off_and_frozen_eV": 8.29, "binding_of_that_frozen_cluster_to_the_slab_eV": 15.78, "distance_to_its_periodic_image_ang": 6.9, "atoms_from_its_middle_ang": ["Mn -0.38 1.47 0.16", "Mn 1.93 2.36 -0.16", "Mn -1.08 -1.07 0.15", "Mn -3.01 0.49 -0.16", "Mn 1.08 -2.86 -0.16", "Mn 1.47 -0.41 0.16"], "nearest_slab_atoms_ang": ["Ti 2.92 3.38 -1.92", "Ti 1.47 -4.23 -1.92", "Ti -4.41 0.83 -1.92", "Ti -1.51 0.79 -1.88", "Ti 0.06 -1.71 -1.88", "Ti 1.43 0.90 -1.88", "Ti 2.85 -1.73 -1.67", "Ti 0.06 3.33 -1.67", "Ti -2.93 -1.62 -1.67", "Ti -2.88 3.13 -1.59", "Ti 4.15 0.91 -1.59", "Ti -1.29 -4.07 -1.59"]}, "heaped": {"shape": "three-dimensional", "raised_atoms": 1, "distances_between_neighbours_ang": [2.42, 2.42, 2.45, 2.46, 2.48, 2.48, 2.56, 2.58, 2.69, 2.79], "each_atom's_nearest_in_the_slab_ang": ["Ti 2.55", "Ti 2.42, Ti 2.43", "Ti 2.36, Ti 2.53, Ti 2.65", "Ti 2.32, Ti 2.35", "Ti 2.26, Ti 2.44, Ti 2.57", "Ti 2.35, Ti 2.46"], "heights_over_the_clean_slab's_highest_atom_but_H_ang": [2.88, 1.73, 1.89, 1.68, 1.81, 1.83], "largest_move_of_a_slab_atom_but_H_ang": 0.43, "atoms'_Hirshfeld_moments_muB": [3.2, 2.6, 2.7, 1.8, 2.0, 2.9], "moment_of_the_cell_muB": 21.7, "work_function_eV": 4.14, "binding_within_the_cluster_lifted_off_and_frozen_eV": 9.57, "binding_of_that_frozen_cluster_to_the_slab_eV": 13.85, "distance_to_its_periodic_image_ang": 7.4, "atoms_from_its_middle_ang": ["Mn 0.03 0.00 0.91", "Mn 2.04 0.87 -0.24", "Mn -2.15 0.56 -0.08", "Mn -0.24 2.09 -0.29", "Mn 1.54 -1.55 -0.16", "Mn -1.22 -1.97 -0.14"], "nearest_slab_atoms_ang": ["Ti 1.02 -2.93 -1.87", "Ti 1.17 2.10 -2.14", "Ti -1.74 2.03 -2.09", "Ti -1.78 -3.04 -2.15", "Ti -3.07 -0.58 -1.93", "Ti 2.63 -0.57 -2.11", "Ti -0.17 -0.30 -1.62", "Ti 4.04 1.96 -1.89", "Ti -0.32 4.47 -1.86", "Ti 3.85 -3.02 -1.82", "Ti -4.58 1.91 -1.84"]}}, "lone_adatom": {"binding_against_the_free_atom_eV": {"PBEsol": 3.69, "r²SCAN+rVV10": 3.08, "RPBE": 2.79}, "in_PBEsol": {"each_atom's_nearest_in_the_slab_ang": ["Ti 2.21, Ti 2.21, Ti 2.24"], "heights_over_the_clean_slab's_highest_atom_but_H_ang": [1.41], "largest_move_of_a_slab_atom_but_H_ang": 0.18, "atoms'_Hirshfeld_moments_muB": [-0.1], "moment_of_the_cell_muB": 12.9, "work_function_eV": 4.37}}, "free_atom's_unpaired_electrons": {"PBEsol": 5.0, "r²SCAN+rVV10": 5.0, "RPBE": 5.0}, "clean_slab_in_PBEsol": {"work_function_eV": 4.47}, "other_runs": "Those of the lone adatom, the clean slab and the other references are in this pair's record of two atoms, and each smaller cluster's in its own.", "notes_on_the_results": {"doubts": ["Under the lone adatom, the slab's own moment changed by -4 μB in PBEsol.", "Under the heaped cluster of 5, the slab's own moment changed by -11 μB in PBEsol.", "Under the flat cluster, the slab's own moment changed by -11 μB in PBEsol.", "Under the heaped cluster, the slab's own moment changed by -11 μB in PBEsol.", "With 5 Mn a learned potential gave a lower structure that came too near its periodic image, such as an endless chain, so a larger cell may hold a lower and longer shape.", "With 3 and 4 Mn a reacted structure lies lower in PBEsol, so the intact ones that the energies use are only metastable.", "The program questioned the state or energy of the lone adatom in PBEsol (unconfirmed_state), the flat cluster of 5 in PBEsol (unconfirmed_state), the heaped cluster of 5 in PBEsol (unconfirmed_state), the flat cluster in PBEsol (unconfirmed_state), the heaped cluster in PBEsol (lower_energy_magnetic_state, unconfirmed_state) and the clean slab in PBEsol (unconfirmed_state).", "The clean slab is magnetic in PBEsol, r²SCAN+rVV10 and RPBE, which may be an artefact, and the energies there include whatever of that magnetism the metal quenches."]}, "run_times": ["search for a cluster's structures on the learned potential PET-MAD-S v1.6.0 (70 atoms): 679 s on 8 vCPUs (AMD EPYC).", "search for a cluster's structures on the learned potential PET-OMat-S v1.0.0 (70 atoms): 536 s on 8 vCPUs (AMD EPYC).", "PBEsol points of a first look at a cluster (first steps chosen on PET-MAD-S v1.6.0, corrected to them), in the DFT code, 11 runs (70 atoms): 852 to 1,989 s each on 8 vCPUs (AMD EPYC, AMD EPYC 9755, Intel Xeon).", "PBEsol points of a first look at a cluster (first steps chosen on PET-OMat-S v1.0.0, corrected to them), in the DFT code, 10 runs (70 atoms): 451 to 1,111 s each on 8 vCPUs (AMD EPYC, AMD EPYC 9755, Intel Xeon).", "PBEsol points that relax a cluster (first steps chosen on PET-OMat-S v1.0.0, corrected to them), in the DFT code, 5 runs (70 atoms): 364 to 1,048 s each on 8 vCPUs (AMD EPYC 9755, Intel Xeon).", "PBEsol points that relax a cluster (first steps chosen on PET-MAD-S v1.6.0, corrected to them), in the DFT code, 3 runs (70 atoms): 1,266 to 2,401 s each on 8 vCPUs (AMD EPYC, AMD EPYC 9755).", "PBEsol points that relax a cluster, with the search for lower states (first steps chosen on PET-OMat-S v1.0.0, corrected to them), in the DFT code, 2 runs (70 atoms): 2,162 to 3,568 s each on 16 vCPUs (AMD EPYC 9755, Intel Xeon).", "PBEsol points that relax a cluster, with the search for lower states (first steps chosen on PET-MAD-S v1.6.0, corrected to them), in the DFT code (70 atoms): 1,768 s on 16 vCPUs (Intel Xeon 6975P-C).", "r²SCAN+rVV10 points that relax a cluster, with the search for lower states (first steps chosen on PET-OMat-S v1.0.0, corrected to them), in the DFT code, 2 runs (70 atoms): 2,714 to 3,639 s each on 16 vCPUs (Intel Xeon).", "RPBE points that relax a cluster, with the search for lower states (first steps chosen on PET-OMat-S v1.0.0, corrected to them), in the DFT code, 2 runs (70 atoms): 797 to 881 s each on 16 vCPUs (AMD EPYC, Intel Xeon).", "PBEsol single points of a cluster lifted off its slab, with the search for lower states, in the DFT code, 2 runs (6 atoms): 58 to 203 s each on 8 vCPUs (AMD EPYC, Intel Xeon)."]}